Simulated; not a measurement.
{"material": "amorphous Ge₂₁Si₉S₇₀", "family": "chalcogenide glasses", "design": {"Ge": 21, "As": 0, "Sb": 0, "Si": 9, "Ga": 0, "chalcogens": {"S": 100}}, "nominal_atomic_percent": {"Ge": 21, "Si": 9, "S": 70.0}, "method": "One small cell of this glass, which a learned potential quenched from the melt. r²SCAN-D3 in the DFT code relaxed the atoms without spin, in a cell whose volume the potential had set, and HSE06 was run on the result. A gap lies between a cell's highest filled and lowest empty levels at Γ. The gap without tail states leaves about four orbitals per hundred atoms out of each band. The formation energy is from the elements' crystals, with no correction. The quench is many orders of magnitude faster than any real melt's, and the glass has no hydrogen or pores, so a deposited film may be denser or lighter. This composition may crystallise or unmix when it is really melted. In tests r²SCAN-D3 lowered the potential's resting cells by 20 to 75 meV/atom, so the potential's structures are approximate.", "check_against_measurements": "None of these values has been checked against measurements.", "atoms_in_the_cell": {"Ge": 17, "S": 57, "Si": 8}, "shows_crystalline_order": false, "formation_energy_ev_per_atom": -0.359, "r2scan_gap_ev": 0.994, "r2scan_gap_without_tail_states_ev": 2.344, "hse06_gap_ev": 1.666, "hse06_gap_without_tail_states_ev": 3.09, "relaxation": {"converged": true, "steps": 26, "energy_change_ev": -1.821, "largest_force_left_ev_per_angstrom": 0.037}, "structure_from_the_learned_potential": {"cubic_cell_side_angstrom": 13.771, "positions_angstrom": {"Ge": [[0.235, 12.565, 0.731], [6.837, 0.736, 8.829], [4.42, 6.622, 11.906], [10.56, 12.762, 0.511], [3.857, 10.516, 9.842], [13.48, 6.243, 5.124], [4.653, 3.971, 4.201], [3.42, 5.606, 1.518], [10.062, 5.426, 11.147], [4.554, 2.565, 6.808], [7.35, 12.203, 1.552], [3.864, 12.689, 0.839], [11.949, 7.241, 13.285], [2.182, 12.073, 3.503], [11.382, 0.573, 11.288], [6.842, 6.228, 10.163], [3.721, 13.6, 8.458]], "S": [[0.164, 8.467, 4.563], [11.072, 2.44, 10.044], [2.442, 12.028, 5.705], [5.971, 2.775, 8.527], [6.266, 5.296, 3.38], [2.438, 11.814, 8.772], [3.385, 13.755, 2.711], [2.485, 8.778, 10.223], [4.726, 11.408, 11.686], [3.039, 3.735, 2.675], [2.103, 11.56, 0.01], [7.927, 11.963, 3.682], [10.635, 6.902, 9.537], [7.519, 0.639, 1.53], [2.913, 8.276, 12.166], [10.863, 10.307, 4.583], [4.653, 0.618, 13.439], [6.526, 7.378, 12.079], [12.173, 9.527, 7.445], [13.629, 0.466, 11.674], [5.448, 11.139, 1.149], [12.434, 8.703, 11.659], [2.751, 1.286, 7.102], [0.059, 12.431, 2.964], [10.605, 12.445, 10.352], [5.626, 10.286, 5.467], [11.621, 12.947, 6.969], [11.694, 3.865, 11.38], [13.315, 5.055, 3.064], [1.935, 7.263, 1.807], [8.966, 1.002, 8.181], [5.538, 2.025, 4.878], [8.883, 11.3, 0.219], [6.997, 0.162, 10.987], [3.813, 4.885, 13.206], [10.204, 0.892, 13.142], [9.849, 6.516, 13.088], [3.854, 4.598, 6.194], [11.225, 6.826, 5.376], [10.848, 13.482, 2.619], [2.928, 9.971, 3.267], [4.682, 5.735, 9.86], [6.303, 7.109, 6.886], [5.19, 6.721, 2.353], [12.321, 8.107, 1.522], [8.985, 11.201, 7.554], [0.118, 0.895, 13.672], [3.608, 0.89, 10.406], [13.449, 5.601, 13.437], [7.756, 7.235, 8.346], [8.775, 1.493, 4.708], [8.14, 4.434, 10.589], [12.264, 11.46, 13.631], [5.716, 12.988, 7.668], [3.11, 8.707, 6.734], [12.539, 7.317, 10.148], [5.757, 9.728, 8.965]], "Si": [[9.976, 12.919, 8.346], [4.974, 13.525, 11.533], [3.506, 10.234, 5.296], [12.051, 8.753, 5.457], [10.89, 10.981, 6.602], [13.728, 6.488, 1.592], [5.203, 8.95, 7.085], [8.798, 0.132, 3.229]]}}, "structure_relaxed_by_dft": {"cubic_cell_side_angstrom": 13.771, "positions_angstrom": {"Ge": [[0.038, 12.544, 0.784], [6.674, 0.898, 8.957], [4.888, 6.762, 12.033], [10.331, 12.96, 0.673], [3.855, 10.599, 10.007], [12.73, 6.935, 3.46], [5.144, 3.407, 4.122], [4.293, 5.288, 1.55], [10.284, 5.193, 11.135], [4.441, 2.432, 6.752], [7.135, 12.595, 1.778], [3.643, 12.718, 0.92], [12.494, 6.899, 13.165], [1.872, 11.947, 3.586], [11.17, 0.499, 11.318], [7.103, 6.426, 10.185], [3.464, 13.671, 8.614]], "S": [[13.626, 8.479, 4.735], [11.003, 2.22, 9.861], [2.051, 11.864, 5.786], [5.786, 2.877, 8.484], [6.98, 4.439, 3.385], [2.357, 11.741, 8.841], [2.954, 13.707, 2.772], [2.559, 8.861, 10.643], [4.839, 11.522, 11.779], [3.717, 3.326, 2.365], [1.926, 11.55, 13.761], [7.726, 12.677, 3.914], [10.798, 6.782, 9.622], [7.308, 1.015, 1.483], [3.268, 8.298, 12.468], [10.471, 10.473, 4.505], [4.472, 0.684, 13.584], [6.963, 7.628, 12.073], [11.479, 9.184, 7.299], [13.434, 0.399, 11.749], [5.318, 11.32, 1.424], [12.784, 8.515, 11.68], [2.519, 1.395, 7.284], [13.54, 12.174, 2.982], [10.308, 12.416, 10.357], [5.429, 10.436, 5.611], [11.358, 12.834, 7.002], [11.875, 3.621, 11.112], [13.729, 5.057, 2.936], [2.739, 6.945, 1.781], [8.687, 0.949, 7.991], [5.409, 1.41, 5.04], [8.622, 11.543, 0.462], [6.829, 0.592, 11.156], [4.632, 4.853, 13.174], [10.045, 1.0, 13.115], [10.445, 6.129, 13.225], [4.035, 4.401, 5.819], [10.713, 7.013, 4.28], [10.655, 0.178, 2.614], [2.816, 9.934, 3.293], [4.935, 5.963, 9.951], [6.305, 7.179, 6.946], [5.849, 6.186, 2.846], [13.223, 7.96, 1.366], [8.642, 11.162, 7.655], [13.669, 0.879, 13.721], [3.335, 0.88, 10.586], [0.423, 5.429, 13.164], [7.863, 7.401, 8.269], [8.792, 2.41, 4.398], [8.243, 4.5, 10.67], [11.975, 11.541, 13.745], [5.5, 13.09, 7.926], [3.062, 8.558, 6.74], [12.753, 7.108, 10.162], [5.679, 9.728, 9.075]], "Si": [[9.699, 12.887, 8.369], [4.859, 13.664, 11.649], [3.325, 10.186, 5.354], [11.551, 8.797, 5.229], [10.466, 10.952, 6.585], [0.843, 6.206, 1.326], [5.119, 8.996, 7.164], [8.624, 0.79, 3.217]]}}, "run_times": ["a learned potential's quench at 0.5 K/ps in LAMMPS, 4 melts to a run, 4 runs (400 atoms): 5,464 to 5,996 s each on 4 vCPUs (AMD EPYC).", "a learned potential's quench of 6 small cells in LAMMPS (80 atoms): 518 s on 4 vCPUs (AMD EPYC).", "r²SCAN-D3 relaxation, 6 runs (80 to 82 atoms): 58 to 284 s each on 16 vCPUs (AMD EPYC, Intel Xeon).", "r²SCAN-D3 single point, 6 runs (80 to 82 atoms): 7 to 21 s each on 16 vCPUs (AMD EPYC, Intel Xeon).", "HSE06 single point, 6 runs (80 to 82 atoms): 23 to 30 s each on 16 vCPUs (AMD EPYC, Intel Xeon)."]}